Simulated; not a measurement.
{"property": "how strain changes a point defect's energies", "host": "bixbyite Y2O3", "formula": "Y2O3", "defect": "Bi on a site of Y", "symbol": "Bi_Y", "method": "Plane-wave PAW DFT, in a supercell of 160 sites with one k-point away from Γ, Gaussian smearing of 0.01 eV and no symmetry, at 0 K and without vibrations, dispersion or spin–orbit coupling. Each charge starts from its own lowest site, structure and spin, which a search of many sites, rebonded shapes and random moves had found in r²SCAN and HSE06, without strain. HSE06 relaxed the atoms to 0.005 eV/Å without strain, and to 0.01 at each strain of the series. DD-r²SCAN and r²SCAN each moved the atoms again, without strain. Each method has its own lattice and elastic constants, and its cutoff's middle is 510 eV in HSE06, 570 eV in DD-r²SCAN and 570 eV in r²SCAN. DD-r²SCAN is a dielectric-dependent global hybrid on r²SCAN, whose 26.7% of exact exchange is the inverse of r²SCAN's optical permittivity. Each relaxed cell was searched for lower electronic states. A strained one starts from the unstrained structure and magnetic order, so another form may come lower under strain. Dipoles come from the stress less the perfect supercell's, averaged over the defect's own symmetry. Charged formation energies have Kumagai and Oba's correction, with r²SCAN's static permittivity and its slope in the strain. Their dipoles take the band edge's own slope, in place of the program's estimated offset.", "known_error": "Against measurements, and as a share of their mean size, HSE06 missed the volumes of 12 dopants in Si, Ge, GaAs and diamond by 20% on average, the pressure shifts of 16 levels in Si, Ge, GaAs and InP by 19%, and the traceless dipoles of 6 defects in Si and diamond by 26%, with every clear sign right. Most of those levels' shifts are largely the band's own. No other host was checked, and so no oxide or nitride.", "definitions": "Strain and stress are positive in tension. The conventional cell's a lies along x and its b in the plane of x and y, and tensors are listed as xx, yy, zz, yz, xz and xy. The elastic dipole is minus the formation energy's slope in the strain, with the atoms' chemical potentials fixed. The relaxation volume is that energy's slope in the pressure, where 1 Å³ is 6.24 meV/GPa. It's the crystal's change of volume at a fixed number of sites. An atom's listed neighbours are only its nearest, and may leave out bonds that are over about a tenth longer. A charged defect's values depend on where its electrons go, and have the Fermi level tied to the valence band's top unless they name the conduction band. Where a strain splits either edge, dipoles and slopes take its mean, while the series takes the highest valence state and the lowest conduction one. Under biaxial strain the crystal is a film on the named plane with a free face, and under uniaxial stress a bar along the named direction with free sides, both by linear elasticity. Slopes are for the printed orientation under each equivalent plane or direction. The series takes at each sign the one that lowers the energy most, as if the defect could turn. Each charge is oriented and turned by itself, so the difference of two charges' printed slopes needn't be a level's. The values hold only for the printed form and its copies under the host's symmetry. Any form on an unlike site or along an unlike bond wasn't strained, though it can lie close in energy and have slopes of the other sign.", "notes": ["By the search it can also take the charge -4, at which it wasn't strained."], "host_crystal": {"space_group": "Ia-3", "a_b_c_Å": {"HSE06": [10.587, 10.587, 10.587], "DD-r²SCAN": [10.566, 10.566, 10.566], "r²SCAN": [10.609, 10.609, 10.609]}, "volume_per_atom_Å3": {"HSE06": 14.83, "DD-r²SCAN": 14.75, "r²SCAN": 14.93}, "bulk_modulus_GPa": {"HSE06": 149, "DD-r²SCAN": 156, "r²SCAN": 149}, "elastic_constants_in_HSE06_GPa": {"C11": 226, "C12": 110, "C44": 76}, "band_gap_eV": {"HSE06": 5.69, "DD-r²SCAN": 6.87, "r²SCAN": 4.67}, "gap_under_pressure_meV_per_GPa": {"HSE06": 28.9, "DD-r²SCAN": 29.2, "r²SCAN": 27.2}, "dipole_to_add_per_unit_charge_for_the_conduction_band_in_HSE06_eV": [4.3, 4.3, 4.3, 0.0, 0.0, 0.0]}, "states": [{"charge": 2, "net_spin_μB": 0, "structure_in_HSE06": {"point_group_within_0.1_Å": "-3", "in_words": "One Bi has 6 O at 2.12 Å, and lies on a site of Y, which in the perfect crystal has 6 neighbours at a mean 2.28 Å.", "nearest_atoms_Å": ["Bi 0.00 0.00 0.00", "O -1.31 1.40 -0.90", "O -0.90 -1.31 -1.40", "O 1.31 -1.40 0.90", "O 0.90 1.31 1.40", "O 1.40 0.90 -1.31", "O -1.40 -0.90 1.31"]}, "Bader_charges_and_volumes_in_HSE06": "Bi +2.63 e and 12.9 Å³; the perfect host's O -1.49 e and 16.2 Å³; the perfect host's Y +2.23 e and 12.8 Å³", "elastic_dipole_eV": {"HSE06": [-2.4, -2.4, -2.4, 0.9, -0.9, -0.9], "DD-r²SCAN": [-3.4, -3.4, -3.4, 0.8, -0.8, -0.8], "r²SCAN": [-1.8, -1.8, -1.8, 0.7, -0.7, -0.7]}, "relaxation_volume_Å3": {"HSE06": -2.5, "DD-r²SCAN": -3.5, "r²SCAN": -1.9}, "relaxation_volume_with_the_Fermi_level_at_the_conduction_band_Å3": {"HSE06": 6.7, "DD-r²SCAN": 5.8, "r²SCAN": 6.8}, "slopes_of_the_formation_energy": {"meV_per_%_of_biaxial_strain": {"(0 0 1), (0 1 0), (1 0 0)": {"HSE06": 24, "DD-r²SCAN": 34, "r²SCAN": 18}}, "meV_per_%_of_strain_under_uniaxial_stress": {"[1 1 0], [1 0 1], [0 1 -1]": {"HSE06": 20, "DD-r²SCAN": 23, "r²SCAN": 15}, "[1 -1 0], [1 0 -1], [0 1 1]": {"HSE06": -1, "DD-r²SCAN": 5, "r²SCAN": -1}}}}, {"charge": 0, "net_spin_μB": 0, "structure_in_HSE06": {"point_group_within_0.1_Å": "-3", "in_words": "One Bi has 6 O at 2.36 Å, and lies on a site of Y, which in the perfect crystal has 6 neighbours at a mean 2.28 Å.", "nearest_atoms_Å": ["Bi 0.00 0.00 0.00", "O -1.10 1.41 1.54", "O 1.10 -1.41 -1.54", "O 1.41 1.54 -1.10", "O -1.41 -1.54 1.10", "O 1.54 -1.10 1.41", "O -1.54 1.10 -1.41"]}, "Bader_charges_and_volumes_in_HSE06": "Bi +1.94 e and 18.3 Å³", "elastic_dipole_eV": {"HSE06": [4.7, 4.7, 4.7, 0.2, 0.2, 0.2], "DD-r²SCAN": [4.6, 4.6, 4.6, 0.2, 0.2, 0.2], "r²SCAN": [4.8, 4.8, 4.8, 0.2, 0.2, 0.2]}, "relaxation_volume_Å3": {"HSE06": 5.1, "DD-r²SCAN": 4.7, "r²SCAN": 5.1}, "slopes_of_the_formation_energy": {"meV_per_%_of_biaxial_strain": {"(0 0 1), (0 1 0), (1 0 0)": {"HSE06": -48, "DD-r²SCAN": -46, "r²SCAN": -47}}, "meV_per_%_of_strain_under_uniaxial_stress": {"[1 1 0], [1 0 1], [0 1 1]": {"HSE06": -22, "DD-r²SCAN": -21, "r²SCAN": -22}, "[1 -1 0], [1 0 -1], [0 1 -1]": {"HSE06": -17, "DD-r²SCAN": -17, "r²SCAN": -16}}}}, {"charge": -2, "net_spin_μB": 0, "structure_in_HSE06": {"point_group_within_0.1_Å": "1", "in_words": "One Bi has 2 O at 2.23 to 2.27 Å and 1 O at 2.46 Å, and lies 0.71 Å from a site of Y, which in the perfect crystal has 6 neighbours at a mean 2.28 Å. The host's other largest moves are O by 0.45 Å, O by 0.43 Å and O by 0.32 Å.", "nearest_atoms_Å": ["Bi 0.00 0.00 0.00", "O 1.29 1.71 -0.63", "O 1.27 -0.92 1.64", "O -1.54 -1.58 -1.07", "O -1.83 -1.14 2.17", "O -1.47 2.24 2.03"]}, "Bader_charges_and_volumes_in_HSE06": "Bi +0.76 e and 27.6 Å³", "elastic_dipole_eV": {"HSE06": [15.8, 15.2, 15.8, 0.5, -0.3, 1.5], "DD-r²SCAN": [16.2, 15.6, 16.1, 0.6, -0.2, 1.5], "r²SCAN": [15.6, 15.0, 15.6, 0.6, -0.3, 1.5]}, "relaxation_volume_Å3": {"HSE06": 16.8, "DD-r²SCAN": 16.4, "r²SCAN": 16.5}, "relaxation_volume_with_the_Fermi_level_at_the_conduction_band_Å3": {"HSE06": 7.5, "DD-r²SCAN": 7.0, "r²SCAN": 7.8}, "slopes_of_the_formation_energy": {"meV_per_%_of_biaxial_strain": {"(0 0 1)": {"HSE06": -156, "DD-r²SCAN": -157, "r²SCAN": -149}, "(0 1 0)": {"HSE06": -167, "DD-r²SCAN": -168, "r²SCAN": -161}, "(1 0 0)": {"HSE06": -155, "DD-r²SCAN": -154, "r²SCAN": -149}}, "meV_per_%_of_strain_under_uniaxial_stress": {"[1 1 0]": {"HSE06": -80, "DD-r²SCAN": -81, "r²SCAN": -78}, "[1 -1 0]": {"HSE06": -45, "DD-r²SCAN": -46, "r²SCAN": -42}, "[1 0 -1]": {"HSE06": -71, "DD-r²SCAN": -70, "r²SCAN": -68}, "[1 0 1]": {"HSE06": -64, "DD-r²SCAN": -66, "r²SCAN": -61}, "[0 1 -1]": {"HSE06": -56, "DD-r²SCAN": -55, "r²SCAN": -52}, "[0 1 1]": {"HSE06": -68, "DD-r²SCAN": -70, "r²SCAN": -67}}}}], "levels": [{"transition": "(+2/0)", "above_the_valence_band_eV": {"HSE06": 1.82, "DD-r²SCAN": 2.56, "r²SCAN": 1.09}, "growth_of_its_distance_from_the_valence_band_meV_per_GPa": {"HSE06": 24, "DD-r²SCAN": 26, "r²SCAN": 22}, "growth_of_its_distance_from_the_conduction_band_meV_per_GPa": {"HSE06": 5, "DD-r²SCAN": 3, "r²SCAN": 5}}, {"transition": "(0/-2)", "notes": ["These charges' lowest forms are different centres, on unlike sites. So this level and its shifts hold only if the defect can move from one to the other."], "above_the_valence_band_eV": {"HSE06": 4.65, "DD-r²SCAN": 5.37, "r²SCAN": 3.91}, "growth_of_its_distance_from_the_valence_band_meV_per_GPa": {"HSE06": 36, "DD-r²SCAN": 36, "r²SCAN": 36}, "growth_of_its_distance_from_the_conduction_band_meV_per_GPa": {"HSE06": -8, "DD-r²SCAN": -7, "r²SCAN": -8}}], "agreement_of_the_methods": "Each of the defect's volumes and slopes has 3 methods. Of the 23 that aren't close to zero, they agree on every sign, and their range is a median 6% of the largest size. They agree on the order of the charges' volumes.", "series_in_HSE06": {"hydrostatic_pressure": {"volume_change_%": [-1.5, 0.0, 1.5], "pressure_GPa": [2.31, 0.0, -2.16], "band_gap_eV": [5.75, 5.685, 5.621], "charge_+2": {"change_in_formation_energy_meV": [-36, 0, 31], "the_same_at_the_conduction_band_meV": [93, 0, -97], "mean_distance_from_Bi_to_its_6_nearest_O_Å": [2.108, 2.116, 2.124]}, "charge_0": {"change_in_formation_energy_meV": [72, 0, -70], "mean_distance_from_Bi_to_its_6_nearest_O_Å": [2.351, 2.362, 2.373]}, "charge_-2": {"change_in_formation_energy_meV": [234, 0, -232], "mean_distance_from_Bi_to_its_3_nearest_O_Å": [2.307, 2.318, 2.328]}, "(+2/0)_above_the_valence_band_eV": [1.874, 1.819, 1.769], "(0/-2)_between_different_centres_above_the_valence_band_eV": [4.734, 4.654, 4.573]}, "biaxial_strain_on_(0 0 1)_unless_another_is_named": {"strain_%": [-2.0, -1.0, 0.0, 1.0, 2.0], "stress_GPa": [-4.82, -2.34, 0.0, 2.22, 4.31], "volume_change_per_unit_strain": 1.02, "band_gap_eV": [5.732, 5.714, 5.685, 5.617, 5.537], "rise_of_the_valence_top_beyond_its_mean_slope_meV": [33, 13, 0, 23, 56], "charge_+2": {"change_in_formation_energy_meV": [14, 2, 0, 67, 152], "the_same_at_the_conduction_band_meV": [108, 60, 0, -70, -145], "mean_distance_from_Bi_to_its_6_nearest_O_Å": [2.105, 2.11, 2.116, 2.122, 2.128]}, "charge_0": {"change_in_formation_energy_meV": [93, 48, 0, -49, -100], "mean_distance_from_Bi_to_its_6_nearest_O_Å": [2.348, 2.355, 2.362, 2.37, 2.378]}, "charge_-2": {"plane": ["(1 0 0)", "(1 0 0)", null, "(0 1 0)", "(0 1 0)"], "change_in_formation_energy_meV": [237, 126, 0, -215, -457], "mean_distance_from_Bi_to_its_3_nearest_O_Å": [2.309, 2.313, 2.318, 2.327, 2.336]}, "(+2/0)_above_the_valence_band_eV": [1.859, 1.842, 1.819, 1.761, 1.694], "(0/-2)_between_different_centres_above_the_valence_band_eV": [4.726, 4.693, 4.654, 4.571, 4.475]}, "uniaxial_stress_along_[1 1 0]_unless_another_is_named": {"strain_%": [-1.0, 0.0, 1.0], "stress_GPa": [-1.86, 0.0, 1.8], "volume_change_per_unit_strain": 0.41, "band_gap_eV": [5.696, 5.685, 5.658], "rise_of_the_valence_top_beyond_its_mean_slope_meV": [5, 0, 8], "charge_+2": {"direction": ["[1 1 0]", null, "[1 -1 0]"], "change_in_formation_energy_meV": [-9, 0, 15], "the_same_at_the_conduction_band_meV": [12, 0, -40], "mean_distance_from_Bi_to_its_6_nearest_O_Å": [2.114, 2.116, 2.118]}, "charge_0": {"direction": ["[1 -1 0]", null, "[1 1 0]"], "change_in_formation_energy_meV": [16, 0, -22], "mean_distance_from_Bi_to_its_6_nearest_O_Å": [2.36, 2.362, 2.365]}, "charge_-2": {"direction": ["[1 -1 0]", null, "[1 1 0]"], "change_in_formation_energy_meV": [31, 0, -97], "mean_distance_from_Bi_to_its_3_nearest_O_Å": [2.319, 2.318, 2.325]}, "(+2/0)_above_the_valence_band_eV": [1.832, 1.819, 1.801], "(0/-2)_between_different_centres_above_the_valence_band_eV": [4.661, 4.654, 4.616]}}, "run_times": ["HSE06 relaxation and search for lower states of the perfect supercell, in the DFT code (160 atoms): 39 s on one H200.", "HSE06 relaxation and search for lower states, in the DFT code, 3 runs (160 atoms): 38 to 41 s each on one H100.", "HSE06 relaxations and searches for lower states under strain of the perfect supercell, in the DFT code, 5 runs (160 atoms): 63 to 134 s each on one H200.", "HSE06 relaxations and searches for lower states under strain, in the DFT code, 3 runs (160 atoms): 254 to 288 s each on one H100.", "HSE06 relaxations and searches for lower states under strain of the perfect supercell, in the DFT code (160 atoms): 123 s on one H100.", "DD-r²SCAN relaxation and search for lower states of the perfect supercell, in the DFT code (160 atoms): 51 s on one H200.", "DD-r²SCAN relaxation and search for lower states, in the DFT code, 3 runs (160 atoms): 59 to 65 s each on one H100.", "r²SCAN relaxation and search for lower states of the perfect supercell, in the DFT code (160 atoms): 117 s on 16 vCPUs (AMD EPYC).", "r²SCAN relaxation and search for lower states, in the DFT code, 3 runs (160 atoms): 152 to 567 s each on 16 vCPUs (AMD EPYC, AMD EPYC 9755)."]}